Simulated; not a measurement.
{"material": "P-3m1 Ba₃MgNb₂O₉(11-20) on Fm-3m TmN(100)", "family": "junctions of semiconductors and insulators", "design": {"substrate": "TmN", "film": "Ba3MgNb2O9", "fit": 1}, "method": "One abrupt interface between two stoichiometric slabs in vacuum, at 0 K, with the film strained to the substrate. Indices are on the axes of each space group's standard setting. Each crystal was relaxed beforehand in r²SCAN+rVV10 in VASP. The learned potential PET-MAD ranked its faces and endings, and with D3 chose the arrangement, and but for magnetic metals and some other magnets set the film's thinning and inner displacements and each slab's far face, which DFT holds as they are. r²SCAN+rVV10 in our DFT code (PAW, 480 eV, dipole correction) relaxed up to 6 Å on each side of the interface, and the same atoms of each slab alone, for up to three pairs of endings. The values are those of the pair with the highest work of separation less the cost of its two cuts, which is the potential's less what the bare slabs gain in DFT. Band edges are those of the unstrained bulk crystals in HSE06, plus any spin–orbit shift from r²SCAN in VASP, lined up by the atoms' potentials in each slab's middle, and followed to the interface along any field there.", "check_against_measurements": {"summary": "The valence offsets were compared with published measurements on 103 pairs, whatever face was measured, and the conduction offsets on 40, many of them derived from measured gaps. They were 0.91 and 0.93 eV off (root mean square). Half of the valence offsets were within 0.38 eV, but 19 missed by over 1 eV, and the worst by 3.9 eV. Sorted afterwards, those with a face that is said to be made neutral by a partly filled plane, or with a warning of a field, did no better than predicting no change, and those with a gap of over 6 eV were about 1.2 eV off. The work and the dipole are unchecked. About a fifth of the library was added after this comparison: most of its magnets, ordered alloys and semimetals, every crystal of over 24 atoms, and those with Pr, Nd or a noble gas.", "properties": {"valence offset": {"bar": "missed, with a mean error in a change of 0.92 eV, against a bar of 0.35 and 1.76 for predicting no change", "least_change_taken_as_resolved": "0.95 eV"}, "conduction offset": {"bar": "missed, with a mean error in a change of 0.70 eV, against a bar of 0.35 and 1.42 for predicting no change", "least_change_taken_as_resolved": "0.95 eV"}}}, "known_limit": "Where our DFT code holds a lanthanide's 4f shell in the core, it uses pslibrary's PAW files with an added f projector. That projector was set by agreement with VASP, so a repeat in VASP isn't wholly independent.", "warnings": ["The 4f electrons of Tm are held in the core, as for a trivalent atom, by pslibrary's PAW files with an added f projector that was set by agreement with VASP.", "Nothing tests how far the two crystals would react in time, or whether this interface could be grown. Other faces, endings or oxygen contents can give very different values."], "caution": "Some of these results are doubtful; see the notes after them.", "substrate": {"formula": "TmN", "space_group": "Fm-3m", "lattice_lengths_A": [4.776, 4.776, 4.776], "face": "(100)", "cells_in_the_ending": 1, "outer_planes_before_relaxing": "TmN, TmN at 2.4 Å", "on_the_relaxed_bare_face": "each element's outermost atom lies at a depth of 0.0 Å for Tm and 0.0 Å for N", "hse06_gap_eV": 0.94, "r2scan_rvv10_gap_without_spin_orbit_coupling_eV": 0.48, "spin_orbit_coupling_included": true, "bare_ionisation_energy_eV": 3.99, "bare_electron_affinity_eV": 3.06}, "film": {"formula": "Ba3MgNb2O9", "space_group": "P-3m1", "lattice_lengths_A": [5.762, 5.762, 7.072], "face": "(11-20)", "cells_in_the_ending": 1, "outer_planes_before_relaxing": "O₃, Ba₃MgNb₂O₃ at 1.4 Å, O₆ at 2.9 Å (the cut goes through a plane of O₆, and leaves it partly filled, with O₃)", "on_the_relaxed_bare_face": "each element's outermost atom lies at a depth of 0.0 Å for O, 1.1 Å for Ba, 1.2 Å for Nb and 1.7 Å for Mg", "note": "The lattice lengths are the unstrained crystal's, and the bare levels the strained film's.", "hse06_gap_eV": 4.26, "r2scan_rvv10_gap_without_spin_orbit_coupling_eV": 3.29, "spin_orbit_coupling_included": true, "bare_ionisation_energy_eV": 7.19, "bare_electron_affinity_eV": 2.93}, "fit": "1 cell of Ba₃MgNb₂O₉(11-20) on 6 of TmN(100), with [0001] along [011], in 68.4 Å² and 225 atoms; the film is strained by +1.5% and −4.5% in the plane and +1.0% along its normal", "values": {"valence_offset_eV": -3.42, "conduction_offset_eV": -0.1, "work_of_separation_J_per_m2": 0.98, "shortest_distance_across_A": 2.27, "interface_dipole_eV": -0.23, "alignment": "between types I and II, as the two conduction edges are nearly level"}, "standard_errors": {}, "definitions": {"valence_offset_eV": "The film's valence edge less the substrate's.", "conduction_offset_eV": "The film's conduction edge less the substrate's.", "work_of_separation_J_per_m2": "The energy to part the interface into two relaxed slabs, with the film still strained.", "shortest_distance_across_A": "The shortest distance between an atom of the substrate and one of the film.", "interface_dipole_eV": "How far joining raises the film's levels against the substrate's, from where a common vacuum level puts them."}, "search": ["the learned potential PET-MAD, with D3's dispersion, relaxed 32 placings, and has a work of separation of 1.07 J/m² for this one", "TmN ends, before relaxing and in one cell of its face, in TmN, TmN at 2.4 Å", "Ba₃MgNb₂O₉ ends, before relaxing and in one cell of its face, in O₃, Ba₃MgNb₂O₃ at 1.4 Å, O₆ at 2.9 Å (the cut goes through a plane of O₆, and leaves it partly filled, with O₃)", "the potential has no spin, and was given Y in place of Tm"], "other_endings": [], "bonding": "shortest distance across 2.27 Å (O–Tm, the film's atom first); contacts within 1.17 times their covalent radii and 0.7 Å of both atoms' shortest: O–Tm 4.4 per nm² at 2.27–2.41 Å, Ba–N 1.5 per nm² at 3.19 Å, Nb–Tm 1.5 per nm² at 3.62 Å, Ba–Tm 2.9 per nm² at 3.81–3.95 Å", "structure": {"cell_A": [[6.755, 0.0, 0.0], [0.0, 10.132, 0.0], [0.0, 0.0, 57.6]], "symbols": "Tm N Tm N Tm N Tm N Tm N Tm N Tm N Tm N Tm N Tm N Tm N Tm N Tm N Tm N Tm N Tm N Tm N Tm N Tm N Tm N Tm N Tm N Tm N Tm N Tm N Tm N Tm N Tm N Tm N Tm N Tm N Tm N Tm N Tm N Tm N Tm N Tm N Tm N Tm N Tm N Tm N Tm N Tm N Tm N Tm N Tm N Tm N Tm N Tm N Tm N Tm N Tm N Tm N Tm N Tm N Tm N Tm N Tm N Tm N Tm N O O O Ba Ba Ba Mg Nb Nb O O O O O O O O O Ba Ba Ba Mg Nb Nb O O O O O O O O O Ba Ba Ba Mg Nb Nb O O O O O O O O O Ba Ba Ba Mg Nb Nb O O O O O O O O O Ba Ba Ba Mg Nb Nb O O O O O O O O O Ba Ba Ba Mg Nb Nb O O O O O O O O O Ba Ba Ba Mg Nb Nb O O O O O O", "substrate_atoms": 120, "positions_from_the_learned_potential_A": [[1.69, 1.69, 6.81], [6.75, 10.13, 6.86], [0.0, 10.13, 9.23], [1.69, 1.69, 9.21], [1.69, 1.69, 11.72], [0.0, 0.0, 11.72], [0.0, 0.0, 14.11], [1.69, 1.69, 14.11], [1.69, 1.69, 16.5], [0.0, 0.0, 16.5], [0.0, 0.0, 18.89], [1.69, 1.69, 18.89], [1.69, 1.69, 21.28], [0.0, 0.0, 21.28], [0.0, 0.0, 23.67], [1.69, 1.69, 23.67], [1.69, 1.66, 26.2], [6.75, 0.03, 26.13], [6.69, 10.09, 28.67], [1.69, 1.67, 28.64], [1.69, 5.06, 6.81], [6.75, 3.38, 6.86], [0.0, 3.38, 9.23], [1.69, 5.07, 9.21], [1.69, 5.07, 11.72], [-0.0, 3.38, 11.72], [-0.0, 3.38, 14.11], [1.69, 5.07, 14.11], [1.69, 5.07, 16.5], [-0.0, 3.38, 16.5], [-0.0, 3.38, 18.89], [1.69, 5.07, 18.89], [1.69, 5.07, 21.28], [-0.0, 3.38, 21.28], [-0.0, 3.38, 23.67], [1.69, 5.07, 23.67], [1.69, 5.08, 26.14], [6.74, 3.37, 26.21], [0.05, 3.4, 28.63], [1.75, 5.02, 28.39], [1.69, 8.44, 6.81], [6.75, 6.75, 6.86], [0.0, 6.75, 9.23], [1.69, 8.44, 9.21], [1.69, 8.44, 11.72], [-0.0, 6.76, 11.72], [-0.0, 6.76, 14.11], [1.69, 8.44, 14.11], [1.69, 8.44, 16.5], [-0.0, 6.76, 16.5], [-0.0, 6.76, 18.89], [1.69, 8.44, 18.89], [1.69, 8.44, 21.28], [-0.0, 6.76, 21.28], [-0.0, 6.76, 23.67], [1.69, 8.44, 23.67], [1.68, 8.46, 26.17], [6.75, 6.73, 26.12], [0.0, 6.76, 28.63], [1.64, 8.51, 28.48], [5.07, 1.69, 6.81], [3.37, 10.13, 6.86], [3.38, 10.13, 9.23], [5.06, 1.69, 9.21], [5.07, 1.69, 11.72], [3.38, -0.0, 11.72], [3.38, -0.0, 14.11], [5.07, 1.69, 14.11], [5.07, 1.69, 16.5], [3.38, -0.0, 16.5], [3.38, -0.0, 18.89], [5.07, 1.69, 18.89], [5.07, 1.69, 21.28], [3.38, -0.0, 21.28], [3.38, -0.0, 23.67], [5.07, 1.69, 23.67], [5.07, 1.67, 26.2], [3.36, 0.02, 26.17], [3.37, 10.09, 28.76], [5.07, 1.72, 28.64], [5.07, 5.06, 6.81], [3.37, 3.38, 6.86], [3.38, 3.38, 9.23], [5.06, 5.07, 9.21], [5.07, 5.07, 11.72], [3.38, 3.38, 11.72], [3.38, 3.38, 14.11], [5.07, 5.07, 14.11], [5.07, 5.07, 16.5], [3.38, 3.38, 16.5], [3.38, 3.38, 18.89], [5.07, 5.07, 18.89], [5.07, 5.07, 21.28], [3.38, 3.38, 21.28], [3.38, 3.38, 23.67], [5.07, 5.07, 23.67], [5.08, 5.08, 26.16], [3.4, 3.37, 26.17], [3.38, 3.38, 28.51], [5.06, 5.07, 28.69], [5.07, 8.44, 6.81], [3.37, 6.75, 6.86], [3.38, 6.75, 9.23], [5.06, 8.44, 9.21], [5.07, 8.44, 11.72], [3.38, 6.76, 11.72], [3.38, 6.76, 14.11], [5.07, 8.44, 14.11], [5.07, 8.44, 16.5], [3.38, 6.76, 16.5], [3.38, 6.76, 18.89], [5.07, 8.44, 18.89], [5.07, 8.44, 21.28], [3.38, 6.76, 21.28], [3.38, 6.76, 23.67], [5.07, 8.44, 23.67], [5.06, 8.45, 26.13], [3.38, 6.75, 26.12], [3.37, 6.8, 28.59], [5.07, 8.41, 28.35], [5.73, 9.67, 50.5], [1.03, 5.98, 50.74], [3.36, 7.86, 50.79], [5.53, 1.84, 49.3], [3.35, 5.57, 49.5], [1.04, 8.56, 49.71], [2.1, 1.95, 49.15], [0.11, 5.33, 49.32], [4.31, 8.84, 49.59], [5.61, 6.86, 49.34], [0.91, 3.49, 49.55], [3.21, 0.32, 49.52], [3.34, 7.9, 48.04], [1.13, 6.0, 47.94], [5.5, 4.37, 48.07], [5.45, 9.6, 47.83], [0.94, 1.02, 47.95], [3.31, 2.84, 47.95], [5.51, 7.04, 46.55], [3.27, 0.19, 46.5], [1.02, 3.59, 46.42], [2.21, 7.03, 46.52], [6.72, 0.18, 46.51], [4.33, 3.63, 46.5], [5.53, 1.96, 46.49], [0.99, 8.7, 46.5], [3.36, 5.27, 46.49], [3.31, 2.8, 45.09], [1.0, 1.06, 45.09], [5.53, 9.53, 45.05], [5.53, 4.46, 45.04], [1.0, 6.12, 45.01], [3.31, 7.87, 45.0], [5.53, 1.93, 43.59], [3.29, 5.31, 43.59], [1.02, 8.68, 43.59], [2.16, 1.93, 43.59], [6.75, 5.31, 43.59], [4.32, 8.68, 43.59], [5.53, 6.99, 43.59], [1.0, 3.67, 43.59], [3.31, 0.18, 43.59], [3.31, 7.87, 42.17], [1.0, 6.13, 42.18], [5.53, 4.46, 42.14], [5.53, 9.53, 42.13], [1.0, 1.05, 42.1], [3.31, 2.8, 42.09], [5.53, 7.0, 40.68], [3.29, 0.24, 40.68], [1.02, 3.62, 40.68], [2.16, 7.0, 40.68], [6.75, 0.24, 40.68], [4.32, 3.62, 40.68], [5.53, 1.93, 40.68], [1.0, 8.74, 40.68], [3.31, 5.25, 40.68], [3.31, 2.8, 39.26], [1.0, 1.06, 39.27], [5.53, 9.53, 39.23], [5.53, 4.46, 39.22], [1.0, 6.12, 39.19], [3.31, 7.87, 39.18], [5.53, 1.93, 37.77], [3.29, 5.31, 37.77], [1.02, 8.68, 37.77], [2.16, 1.93, 37.77], [6.75, 5.31, 37.77], [4.32, 8.68, 37.77], [5.53, 6.99, 37.77], [1.0, 3.67, 37.77], [3.31, 0.18, 37.77], [3.31, 7.87, 36.35], [1.0, 6.13, 36.36], [5.53, 4.46, 36.32], [5.53, 9.53, 36.31], [1.0, 1.05, 36.28], [3.31, 2.8, 36.27], [5.52, 7.03, 34.91], [3.27, 0.21, 34.89], [1.02, 3.58, 34.95], [2.2, 7.02, 34.9], [6.72, 0.21, 34.87], [4.34, 3.61, 34.87], [5.53, 1.96, 34.85], [0.99, 8.72, 34.83], [3.35, 5.25, 34.83], [3.3, 2.82, 33.36], [0.96, 1.04, 33.38], [5.45, 9.6, 33.53], [5.52, 4.38, 33.3], [1.1, 5.98, 33.45], [3.34, 7.94, 33.4], [5.5, 1.83, 31.96], [3.34, 5.43, 31.99], [1.15, 8.62, 31.96], [2.11, 1.92, 32.06], [0.06, 5.35, 32.07], [4.44, 8.72, 31.89], [5.56, 6.93, 32.16], [0.9, 3.59, 31.67], [3.27, 0.24, 31.68], [3.42, 7.74, 30.7], [0.9, 6.27, 30.72], [5.82, 9.61, 30.88]], "relaxed_positions_A": [[1.69, 1.69, 6.81], [6.75, 10.13, 6.86], [0.0, 10.13, 9.23], [1.69, 1.69, 9.21], [1.69, 1.69, 11.72], [0.0, 0.0, 11.72], [0.0, 0.0, 14.11], [1.69, 1.69, 14.11], [1.69, 1.69, 16.5], [0.0, 0.0, 16.5], [0.0, 0.0, 18.89], [1.69, 1.69, 18.89], [1.69, 1.69, 21.28], [0.0, 0.0, 21.28], [0.0, 0.0, 23.67], [1.69, 1.69, 23.67], [1.68, 1.66, 26.07], [6.75, 0.03, 26.05], [6.67, 10.07, 28.47], [1.71, 1.68, 28.52], [1.69, 5.06, 6.81], [6.75, 3.38, 6.86], [0.0, 3.38, 9.23], [1.69, 5.07, 9.21], [1.69, 5.07, 11.72], [0.0, 3.38, 11.72], [0.0, 3.38, 14.11], [1.69, 5.07, 14.11], [1.69, 5.07, 16.5], [0.0, 3.38, 16.5], [0.0, 3.38, 18.89], [1.69, 5.07, 18.89], [1.69, 5.07, 21.28], [0.0, 3.38, 21.28], [0.0, 3.38, 23.67], [1.69, 5.07, 23.67], [1.69, 5.09, 26.05], [6.75, 3.37, 26.11], [0.07, 3.39, 28.42], [1.79, 5.01, 28.28], [1.69, 8.44, 6.81], [6.75, 6.75, 6.86], [0.0, 6.75, 9.23], [1.69, 8.44, 9.21], [1.69, 8.44, 11.72], [0.0, 6.76, 11.72], [0.0, 6.76, 14.11], [1.69, 8.44, 14.11], [1.69, 8.44, 16.5], [0.0, 6.76, 16.5], [0.0, 6.76, 18.89], [1.69, 8.44, 18.89], [1.69, 8.44, 21.28], [0.0, 6.76, 21.28], [0.0, 6.76, 23.67], [1.69, 8.44, 23.67], [1.68, 8.45, 26.07], [6.76, 6.73, 26.04], [0.01, 6.77, 28.44], [1.63, 8.51, 28.35], [5.07, 1.69, 6.81], [3.37, 10.13, 6.86], [3.38, 10.13, 9.23], [5.06, 1.69, 9.21], [5.07, 1.69, 11.72], [3.38, 0.0, 11.72], [3.38, 0.0, 14.11], [5.07, 1.69, 14.11], [5.07, 1.69, 16.5], [3.38, 0.0, 16.5], [3.38, 0.0, 18.89], [5.07, 1.69, 18.89], [5.07, 1.69, 21.28], [3.38, 0.0, 21.28], [3.38, 0.0, 23.67], [5.07, 1.69, 23.67], [5.08, 1.67, 26.08], [3.36, 0.02, 26.1], [3.35, 10.11, 28.48], [5.08, 1.72, 28.47], [5.07, 5.06, 6.81], [3.37, 3.38, 6.86], [3.38, 3.38, 9.23], [5.06, 5.07, 9.21], [5.07, 5.07, 11.72], [3.38, 3.38, 11.72], [3.38, 3.38, 14.11], [5.07, 5.07, 14.11], [5.07, 5.07, 16.5], [3.38, 3.38, 16.5], [3.38, 3.38, 18.89], [5.07, 5.07, 18.89], [5.07, 5.07, 21.28], [3.38, 3.38, 21.28], [3.38, 3.38, 23.67], [5.07, 5.07, 23.67], [5.08, 5.08, 26.04], [3.41, 3.37, 26.07], [3.4, 3.39, 28.32], [5.08, 5.05, 28.55], [5.07, 8.44, 6.81], [3.37, 6.75, 6.86], [3.38, 6.75, 9.23], [5.06, 8.44, 9.21], [5.07, 8.44, 11.72], [3.38, 6.76, 11.72], [3.38, 6.76, 14.11], [5.07, 8.44, 14.11], [5.07, 8.44, 16.5], [3.38, 6.76, 16.5], [3.38, 6.76, 18.89], [5.07, 8.44, 18.89], [5.07, 8.44, 21.28], [3.38, 6.76, 21.28], [3.38, 6.76, 23.67], [5.07, 8.44, 23.67], [5.06, 8.44, 26.04], [3.38, 6.76, 26.04], [3.38, 6.8, 28.41], [5.09, 8.39, 28.22], [5.7, 9.68, 50.26], [1.0, 5.99, 50.5], [3.34, 7.87, 50.55], [5.5, 1.85, 49.06], [3.33, 5.57, 49.26], [1.01, 8.57, 49.47], [2.07, 1.96, 48.91], [0.09, 5.34, 49.08], [4.28, 8.85, 49.35], [5.58, 6.87, 49.1], [0.88, 3.5, 49.31], [3.18, 0.33, 49.28], [3.31, 7.91, 47.8], [1.11, 6.01, 47.7], [5.47, 4.38, 47.83], [5.42, 9.61, 47.59], [0.91, 1.03, 47.71], [3.28, 2.85, 47.71], [5.49, 7.05, 46.31], [3.24, 0.2, 46.26], [0.99, 3.59, 46.18], [2.18, 7.03, 46.28], [6.69, 0.18, 46.27], [4.3, 3.64, 46.26], [5.5, 1.97, 46.26], [0.96, 8.71, 46.26], [3.33, 5.28, 46.25], [3.28, 2.81, 44.85], [0.97, 1.07, 44.85], [5.51, 9.54, 44.81], [5.5, 4.47, 44.8], [0.97, 6.13, 44.77], [3.28, 7.88, 44.77], [5.51, 1.94, 43.35], [3.27, 5.32, 43.35], [0.99, 8.69, 43.35], [2.13, 1.94, 43.35], [6.72, 5.32, 43.35], [4.29, 8.69, 43.35], [5.5, 7.0, 43.35], [0.97, 3.68, 43.35], [3.28, 0.19, 43.35], [3.28, 7.88, 41.94], [0.97, 6.13, 41.94], [5.51, 4.47, 41.9], [5.5, 9.54, 41.89], [0.97, 1.06, 41.86], [3.28, 2.81, 41.86], [5.51, 7.0, 40.44], [3.27, 0.25, 40.44], [0.99, 3.63, 40.44], [2.13, 7.0, 40.44], [6.72, 0.25, 40.44], [4.29, 3.63, 40.44], [5.5, 1.94, 40.44], [0.97, 8.75, 40.44], [3.28, 5.26, 40.44], [3.28, 2.81, 39.02], [0.97, 1.07, 39.03], [5.51, 9.54, 38.99], [5.5, 4.47, 38.98], [0.97, 6.13, 38.95], [3.28, 7.88, 38.94], [5.51, 1.94, 37.53], [3.27, 5.32, 37.53], [0.99, 8.69, 37.53], [2.13, 1.94, 37.53], [6.72, 5.32, 37.53], [4.29, 8.69, 37.53], [5.5, 7.0, 37.53], [0.97, 3.68, 37.53], [3.28, 0.19, 37.53], [3.28, 7.88, 36.11], [0.97, 6.13, 36.12], [5.51, 4.47, 36.08], [5.5, 9.54, 36.07], [0.97, 1.06, 36.04], [3.28, 2.81, 36.03], [5.49, 7.03, 34.65], [3.26, 0.21, 34.62], [0.99, 3.58, 34.68], [2.18, 7.02, 34.64], [6.71, 0.22, 34.6], [4.29, 3.61, 34.61], [5.5, 1.97, 34.64], [0.97, 8.73, 34.61], [3.32, 5.25, 34.62], [3.26, 2.83, 33.12], [0.93, 1.06, 33.13], [5.44, 9.6, 33.31], [5.48, 4.39, 33.09], [1.08, 5.98, 33.22], [3.33, 7.96, 33.18], [5.46, 1.87, 31.63], [3.31, 5.42, 31.71], [1.15, 8.62, 31.67], [2.07, 1.92, 31.77], [0.04, 5.37, 31.83], [4.42, 8.72, 31.65], [5.54, 6.95, 31.96], [0.85, 3.61, 31.46], [3.26, 0.23, 31.51], [3.41, 7.71, 30.48], [0.86, 6.29, 30.49], [5.81, 9.63, 30.68]], "largest_force_eV_per_A": 0.035}, "notes_on_the_results": {"warnings": ["Ba₃MgNb₂O₉'s bare levels, and so the dipole, are those of its partly filled plane, and may be far from a real surface's. So may the line-up, where the crystals hardly bond."]}, "run_times": ["structure search with the learned potential PET-MAD and D3 (225 atoms): 398 s on 16 vCPUs (AMD EPYC).", "r²SCAN+rVV10 potentials and edges of a bulk crystal in our DFT code, 2 runs (2 to 15 atoms): 4 to 8 s each on 16 vCPUs (AMD EPYC).", "HSE06 band edges of a bulk crystal in our DFT code (2 atoms): 7 s on 16 vCPUs (AMD EPYC).", "HSE06 band edges of a bulk crystal in our DFT code (15 atoms): 10 s on 16 vCPUs (AMD EPYC).", "r²SCAN+rVV10 relaxation of a slab in our DFT code, 3 runs (105 to 225 atoms): 183 to 2,113 s each on 16 vCPUs (Intel Xeon).", "r²SCAN+rVV10 single point of a slab in our DFT code, 3 runs (105 to 225 atoms): 58 to 446 s each on 16 vCPUs (Intel Xeon)."]}